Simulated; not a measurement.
{"material": "P-4m2 InGaAs₂(100) [zincblende (110)] on P4₂/mnm PbO₂(100)", "family": "junctions of semiconductors and insulators", "design": {"substrate": "PbO2", "film": "InGaAs2", "fit": 1}, "method": "Our DFT code. r²SCAN+rVV10 with PAW at 480 eV and a dipole correction, on two stoichiometric slabs that meet at one interface, in vacuum. A metal's slab is about 12 Å thick, and another's about 18 to 22 Å, or less in the densest crystals. The learned potential PET-MAD, with D3, thins the strained film, relaxes each slab's far face, and searches the placings of a few stored endings. It moves a magnetic metal, and some other magnets, only as a whole, and those thin as a usual metal does. For up to three pairs of endings, DFT then relaxes up to 6 Å on each side of the interface, with the rest of the film rigid, and the same atoms of each slab alone. The values are those of the pair with the highest work of separation less the cost of its two cuts, which is the potential's less what the bare slabs gain in DFT. Band edges are the unstrained bulk crystals' in HSE06, plus spin–orbit shifts from r²SCAN in VASP where an element is as heavy as Cu (in a magnet, only with Se, Br, Te or I). They are lined up by the atoms' potentials in each slab's middle, and followed to the interface along any field there. Where a metal's carriers enter r²SCAN's own bands, they are read just behind the relaxed atoms. The crystals were relaxed once beforehand in VASP's r²SCAN+rVV10, and PET-MAD ranked their faces.", "check_against_measurements": {"summary": "The valence offsets were compared with published measurements on 103 pairs, whatever face was measured, and the conduction offsets on 40, many of them derived from measured gaps. They were 0.91 and 0.93 eV off (root mean square). Half of the valence offsets were within 0.38 eV, but 19 missed by over 1 eV, and the worst by 3.9 eV. Sorted afterwards, those with a face that is said to be made neutral by a partly filled plane, or with a warning of a field, did no better than predicting no change, and those with a gap of over 6 eV were about 1.2 eV off. The work and the dipole are unchecked. About a fifth of the library was added after this comparison: most of its magnets, ordered alloys and semimetals, every crystal of over 24 atoms, and those with Pr, Nd or a noble gas.", "properties": {"valence offset": {"bar": "missed, with a mean error in a change of 0.92 eV, against a bar of 0.35 and 1.76 for predicting no change", "least_change_taken_as_resolved": "0.95 eV"}, "conduction offset": {"bar": "missed, with a mean error in a change of 0.70 eV, against a bar of 0.35 and 1.42 for predicting no change", "least_change_taken_as_resolved": "0.95 eV"}}}, "no_result": "PbO₂ has no gap in HSE06 with spin–orbit coupling.", "run_times": ["r²SCAN+rVV10 potentials and edges of a bulk crystal in our DFT code, 2 runs (4 to 6 atoms): 6 to 19 s each on 16 vCPUs (AMD EPYC, Intel Xeon).", "HSE06 band edges of a bulk crystal in our DFT code, 2 runs (4 to 6 atoms): 7 to 9 s each on 16 vCPUs (AMD EPYC).", "structure search with the learned potential PET-MAD and D3 (129 atoms): 256 s on 16 vCPUs (Intel Xeon)."]}